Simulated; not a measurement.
{"series": "Wet etching by Cl⁻, with 3 further water molecules: M(OH)₃–OM(OH)₃", "what_changes": "the element M", "about": "These values are gathered from the members' own records, and the series may have further members that aren't given here. A pair of members is compared in the methods that have both. The methods disagree on it if two put it in opposite orders, each by more than any stated margin, and it's otherwise too close to tell if one is within that margin. Signs are counted likewise. A percentage is null where the mean size is within the margin. Agreement between methods doesn't show that they're right.", "quantities": [{"quantity": "the free-energy barrier at 25 °C, in kJ/mol, as the largest rise from the separate reactants, their complex or an intermediate", "methods_and_checks": ["Each cluster is a free molecule, whose name gives the bond that breaks after a dash, or as atoms 1 and 2 of its SMILES, and one step's rate isn't a film's etch rate. The functionals' values are def2-TZVPD single points by PySCF 2.15.1, in SMD water unless another continuum is named, on B3LYP-D4's structures, which a learned potential proposed, and with B3LYP-D4's vibrations. Any CCSD(T) is Psi4 1.11's DLPNO, with MP2's correction to the basis limit and ωB97M-V's solvation. The separate reactants are the cluster alone, and the etchant with its waters, each at 1 mol/L but for water, which is pure. Every method's barrier is along the path whose top is the lowest found by ωB97M-V, though it may start from a minimum beside that path, and every method's highest free energy is on that same path, which needn't be the lowest by the other methods. These calculations missed their check against measurements. ωB97M-V's barriers are 13 kJ/mol (17%) off on average for molecules in water, and order 49 of 53 clearly different pairs rightly, but its differences are about as far off as the measured ones are large. Against films' etch rates it's 27 kJ/mol (30%) off for Si, Ge and their compounds, and 44 (54%) too low for metals' oxides. It orders only 24 of 35 clear pairs of films rightly, and wrongly makes nitride faster than silica in dilute HF, and Ge slower than Si in H₂O₂.", {"for": ["Sn(OH)₃–OSn(OH)₃", "Ti(OH)₃–OTi(OH)₃", "Zr(OH)₃–OZr(OH)₃", "Hf(OH)₃–OHf(OH)₃"], "about": "A metal starts with at most four neighbours here, fewer than it has in many solids, and so may react far more easily than its film. Its levels include its uptake of water, which is taken to be fast, so they aren't like for like with a nonmetal's. It can take up only the case's own few waters, which it shares with any second metal, so it may still have too few."}], "members": [{"member": "Ge(OH)₃–OGe(OH)₃", "note": "Associative.", "ωB97M-V": 81.5, "PBE0-D3(BJ)": 74.3, "r²SCAN-D4": 68.7, "LC-ωPBE-D3(BJ)": 85.6, "ωB97M-V in C-PCM": 74.7}, {"member": "Sn(OH)₃–OSn(OH)₃", "note": "Binding first.", "ωB97M-V": 46.2, "PBE0-D3(BJ)": 41.1, "r²SCAN-D4": 46.3, "LC-ωPBE-D3(BJ)": 46.5, "ωB97M-V in C-PCM": 41.5}, {"member": "Ti(OH)₃–OTi(OH)₃", "note": "Binding first.", "ωB97M-V": 58.8, "PBE0-D3(BJ)": 74.4, "r²SCAN-D4": 68.0, "LC-ωPBE-D3(BJ)": 59.0, "ωB97M-V in C-PCM": 54.4}, {"member": "Zr(OH)₃–OZr(OH)₃", "note": "Binding first.", "ωB97M-V": 54.0, "PBE0-D3(BJ)": 44.9, "r²SCAN-D4": 46.7, "LC-ωPBE-D3(BJ)": 53.2, "ωB97M-V in C-PCM": 61.1}, {"member": "Hf(OH)₃–OHf(OH)₃", "note": "Binding first.", "ωB97M-V": 64.1, "PBE0-D3(BJ)": 56.5, "r²SCAN-D4": 57.5, "LC-ωPBE-D3(BJ)": 64.7, "ωB97M-V in C-PCM": 72.2}], "agreement": {"margin": 4.0, "all methods": {"on_each_member's_sign": {"agree": 5, "disagree": 0}, "on_each_pair's_order": {"agree": 5, "disagree": 2, "too_close_to_tell": 3}}, "PBE0-D3(BJ) against ωB97M-V": {"on_each_member's_sign": {"agree": 5, "disagree": 0}, "on_each_pair's_order": {"agree": 7, "disagree": 1, "too_close_to_tell": 2}, "mean_difference": -2.68, "mean_absolute_difference_as_percent_of_the_mean_size": 14.6, "mean_absolute_difference_in_changes_between_members_as_percent_of_their_mean_size": 64.3}, "r²SCAN-D4 against ωB97M-V": {"on_each_member's_sign": {"agree": 5, "disagree": 0}, "on_each_pair's_order": {"agree": 7, "disagree": 1, "too_close_to_tell": 2}, "mean_difference": -3.48, "mean_absolute_difference_as_percent_of_the_mean_size": 11.8, "mean_absolute_difference_in_changes_between_members_as_percent_of_their_mean_size": 63.7}, "LC-ωPBE-D3(BJ) against ωB97M-V": {"on_each_member's_sign": {"agree": 5, "disagree": 0}, "on_each_pair's_order": {"agree": 10, "disagree": 0}, "mean_difference": 0.88, "mean_absolute_difference_as_percent_of_the_mean_size": 2.0, "mean_absolute_difference_in_changes_between_members_as_percent_of_their_mean_size": 12.6}, "ωB97M-V in C-PCM against ωB97M-V": {"on_each_member's_sign": {"agree": 5, "disagree": 0}, "on_each_pair's_order": {"agree": 8, "disagree": 1, "too_close_to_tell": 1}, "mean_difference": -0.14, "mean_absolute_difference_as_percent_of_the_mean_size": 10.2, "mean_absolute_difference_in_changes_between_members_as_percent_of_their_mean_size": 51.5}}}, {"quantity": "the path's highest free energy above the separate reactants at 25 °C, in kJ/mol", "methods_and_checks": ["Each cluster is a free molecule, whose name gives the bond that breaks after a dash, or as atoms 1 and 2 of its SMILES, and one step's rate isn't a film's etch rate. The functionals' values are def2-TZVPD single points by PySCF 2.15.1, in SMD water unless another continuum is named, on B3LYP-D4's structures, which a learned potential proposed, and with B3LYP-D4's vibrations. Any CCSD(T) is Psi4 1.11's DLPNO, with MP2's correction to the basis limit and ωB97M-V's solvation. The separate reactants are the cluster alone, and the etchant with its waters, each at 1 mol/L but for water, which is pure. Every method's barrier is along the path whose top is the lowest found by ωB97M-V, though it may start from a minimum beside that path, and every method's highest free energy is on that same path, which needn't be the lowest by the other methods. These calculations missed their check against measurements. ωB97M-V's barriers are 13 kJ/mol (17%) off on average for molecules in water, and order 49 of 53 clearly different pairs rightly, but its differences are about as far off as the measured ones are large. Against films' etch rates it's 27 kJ/mol (30%) off for Si, Ge and their compounds, and 44 (54%) too low for metals' oxides. It orders only 24 of 35 clear pairs of films rightly, and wrongly makes nitride faster than silica in dilute HF, and Ge slower than Si in H₂O₂.", {"for": ["Sn(OH)₃–OSn(OH)₃", "Ti(OH)₃–OTi(OH)₃", "Zr(OH)₃–OZr(OH)₃", "Hf(OH)₃–OHf(OH)₃"], "about": "A metal starts with at most four neighbours here, fewer than it has in many solids, and so may react far more easily than its film. Its levels include its uptake of water, which is taken to be fast, so they aren't like for like with a nonmetal's. It can take up only the case's own few waters, which it shares with any second metal, so it may still have too few."}], "members": [{"member": "Ge(OH)₃–OGe(OH)₃", "ωB97M-V": 81.5, "PBE0-D3(BJ)": 74.3, "r²SCAN-D4": 65.8, "LC-ωPBE-D3(BJ)": 85.6, "ωB97M-V in C-PCM": 74.7}, {"member": "Sn(OH)₃–OSn(OH)₃", "ωB97M-V": -49.4, "PBE0-D3(BJ)": -34.3, "r²SCAN-D4": -62.6, "LC-ωPBE-D3(BJ)": -40.4, "ωB97M-V in C-PCM": -71.3}, {"member": "Ti(OH)₃–OTi(OH)₃", "ωB97M-V": 58.8, "PBE0-D3(BJ)": 72.2, "r²SCAN-D4": 62.1, "LC-ωPBE-D3(BJ)": 59.0, "ωB97M-V in C-PCM": 54.2}, {"member": "Zr(OH)₃–OZr(OH)₃", "ωB97M-V": -12.0, "PBE0-D3(BJ)": 6.2, "r²SCAN-D4": -15.1, "LC-ωPBE-D3(BJ)": -7.3, "ωB97M-V in C-PCM": -60.2}, {"member": "Hf(OH)₃–OHf(OH)₃", "ωB97M-V": -31.0, "PBE0-D3(BJ)": -10.9, "r²SCAN-D4": -31.5, "LC-ωPBE-D3(BJ)": -26.6, "ωB97M-V in C-PCM": -81.4}], "agreement": {"margin": 4.0, "all methods": {"on_each_member's_sign": {"agree": 4, "disagree": 1}, "on_each_pair's_order": {"agree": 8, "disagree": 1, "too_close_to_tell": 1}}, "PBE0-D3(BJ) against ωB97M-V": {"on_each_member's_sign": {"agree": 4, "disagree": 1}, "on_each_pair's_order": {"agree": 9, "disagree": 0, "too_close_to_tell": 1}, "mean_difference": 11.9, "mean_absolute_difference_as_percent_of_the_mean_size": 31.8, "mean_absolute_difference_in_changes_between_members_as_percent_of_their_mean_size": 16.9}, "r²SCAN-D4 against ωB97M-V": {"on_each_member's_sign": {"agree": 5, "disagree": 0}, "on_each_pair's_order": {"agree": 9, "disagree": 0, "too_close_to_tell": 1}, "mean_difference": -5.84, "mean_absolute_difference_as_percent_of_the_mean_size": 15.4, "mean_absolute_difference_in_changes_between_members_as_percent_of_their_mean_size": 14.4}, "LC-ωPBE-D3(BJ) against ωB97M-V": {"on_each_member's_sign": {"agree": 5, "disagree": 0}, "on_each_pair's_order": {"agree": 10, "disagree": 0}, "mean_difference": 4.48, "mean_absolute_difference_as_percent_of_the_mean_size": 9.6, "mean_absolute_difference_in_changes_between_members_as_percent_of_their_mean_size": 5.2}, "ωB97M-V in C-PCM against ωB97M-V": {"on_each_member's_sign": {"agree": 5, "disagree": 0}, "on_each_pair's_order": {"agree": 9, "disagree": 1}, "mean_difference": -26.4, "mean_absolute_difference_as_percent_of_the_mean_size": 56.7, "mean_absolute_difference_in_changes_between_members_as_percent_of_their_mean_size": 37.8}}}]}